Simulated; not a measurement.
{"formula": "GaCr3Se5", "space_group": "C2/m", "property": "effective masses", "method": {"name": "r²SCAN without spin–orbit coupling or phonons, as the bare bands' conductivity masses, averaged over each edge's carriers at 300 K", "program": "The DFT code and BoltzTraP2 26.3.1", "known_error": "We have no test on magnets, whose masses depend strongly on the functional."}, "notes": ["A carrier's mass is the harmonic mean over directions.", "The distance to the next band is the least at one k-point, among the states within 0.1 eV of the edge.", "A density-of-states mass is that of one band with both spins which would hold as many carriers.", "The moments are held in their order, which a real crystal may have lost at 300 K. Another order, even of nearly the same energy, can halve or double a heavy mass.", "Coordinates of k are in the reciprocal axes of the conventional cell.", "The remaining notes are on the crystal's structure and ground state.", "r²SCAN can choose the wrong magnetic order, or give one to a crystal that really has none."], "caution": "Some of these results are doubtful; see the notes after them.", "structure": {"cell": {"a": 20.248, "b": 3.657, "c": 12.726, "beta": 121.9}, "sites": [["Ga", "4i", 0.2152, 0, 0.2733], ["Cr", "2a", 0, 0, 0], ["Cr", "2c", 0, 0, 0.5], ["Cr", "4i", 0.3363, 0, 0.1131], ["Cr", "4i", 0.4823, 0, 0.7227], ["Se", "4i", 0.0748, 0, 0.8902], ["Se", "4i", 0.0941, 0, 0.4226], ["Se", "4i", 0.2477, 0, 0.8823], ["Se", "4i", 0.4163, 0, 0.8456], ["Se", "4i", 0.4228, 0, 0.3489]], "relaxed_in": "r²SCAN", "starting_structure": "a guess, made by putting other elements into another crystal's structure, and relaxing or resizing it with learned potentials"}, "values": {"electron_mass_mₑ": 2.7, "electron_masses_by_direction_mₑ": {"along b": 2.0, "at 10° from a": 2.3, "at 10° from the normal to the ab plane": 5.6}, "electron_density_of_states_mass_mₑ": 2.8, "effective_density_of_conduction_states_at_300_K_per_cm3": 1.2e+20, "conduction_bottom_at": "near k = (0, 0.4, 0)", "distance_to_the_next_conduction_band_of_its_spin_eV": 0.0, "distance_to_the_conduction_bottom_of_the_other_spin_eV": 0.74, "hole_mass_mₑ": 1.4, "hole_masses_by_direction_mₑ": {"along c": 0.85, "normal to the bc plane": 1.7, "along b": 3.1}, "hole_density_of_states_mass_mₑ": 1.0, "effective_density_of_valence_states_at_300_K_per_cm3": 2.7e+19, "valence_top_at": "zone-boundary point k = (1, 0, −0.5)", "distance_to_the_next_valence_band_of_its_spin_eV": 0.28, "distance_to_the_valence_top_of_the_other_spin_eV": 0.49}, "ground_state": {"method": "r²SCAN", "program": "dft", "energy_above_hull_meV_per_atom": 90, "magnetic_order": "ferromagnetic"}, "notes_on_the_results": {"notes": ["HSE06 puts the valence top at Γ, so the holes' masses may differ from these.", "The gap of these bands, 0.15 eV, is well under HSE06's, 0.73, but HSE06 can overstate the gaps of such compounds, so either may be the nearer.", "The real crystal may be a metal, without these band edges.", "The remaining notes are on the crystal's structure and ground state.", "Calculated moments can open a gap as narrow as this crystal's in one that is really a metal, as r²SCAN's do in TaSe₂, though a real gap may also be wider."]}, "run_times": {"this_property": ["r²SCAN single point with band energies, 6 runs (18 atoms, 120 k-points, spin-polarised): from 17 s (bands at 1 k-point) to 1.7 min (bands at 320 k-points) on 16 vCPUs (AMD EPYC), summing to 6.8 min.", "BoltzTraP2, band interpolation and Boltzmann transport (18 atoms, 7 bands, 554 irreducible k-points): 6 s on 4 vCPUs (AMD EPYC).", "Together these used 1.8 vCPU-hours."]}}